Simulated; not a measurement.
{"formula": "SrPd2InGe", "space_group": "P4/nmm", "property": "orbital make-up of the electronic states", "method": {"name": "r²SCAN, with Löwdin's projections of the states", "program": "our DFT code", "known_error": "In our tests on 61 crystals, our DFT code and VASP agreed within 0.05 eV on a centre and 1 point on a share nine times in ten, but another choice of orbitals often changes a share by 10 to 60% of itself, and typically moves a centre by 0.1 eV, or by 0.3 for an early metal's d and 0.7 for a metal's p."}, "notes": ["Our DFT code projects the states on free atoms' orbitals, made orthogonal by Löwdin's method, and our own script averages over energy, so counts and shares are approximate.", "A shell's centre is the mean energy of the middle 80% of its filled states, over all its element's atoms, and its marks are the means around their 10% and 90% points. Its count includes its share of the bonds, so a formally empty shell has one too.", "Energies are from the Fermi level, and states are counted down to −12 eV, or −17 for In 5s, In 5p, Ge 4s and Ge 4p. A shell may have gaps between its marks, so its centre is a mean and needn't be a level. Weight in a distant band can pull a mark far out, and the centre too.", "Densities of states are of both spins, and are converged to about 5%, except beside narrow peaks and in dips. Those at the Fermi level are averaged over about 0.1 eV, so beside a steep edge they take in its tail.", "The rest of the states lies in shells that aren't named, such as most elements' outer s, or in no orbital, as between the atoms. Most metals' empty p shells aren't projected on, so their neighbours' counts and shares take in part of that weight.", "The empty d shell of Sr is projected on for the shares, and not for the counts.", "The d shell of Sr is wide enough to take in part of the neighbours' states, so its weight at the Fermi level can be too high.", "These states are calculated without spin–orbit coupling, which would split In 5p."], "values": {"filled_shells": {"Pd 4d": {"electrons_per_atom": 9.4, "centre_eV": -3.33, "lower_mark_eV": -4.7, "upper_mark_eV": -2.1}, "In 5s": {"electrons_per_atom": 1.2, "centre_eV": -5.65, "lower_mark_eV": -8.1, "upper_mark_eV": -1.3}, "In 5p": {"electrons_per_atom": 2.2, "centre_eV": -2.82, "lower_mark_eV": -6.6, "upper_mark_eV": -0.3}, "Ge 4s": {"electrons_per_atom": 1.5, "centre_eV": -8.88, "lower_mark_eV": -9.9, "upper_mark_eV": -2.9}, "Ge 4p": {"electrons_per_atom": 3.1, "centre_eV": -3.08, "lower_mark_eV": -5.0, "upper_mark_eV": -0.4}}, "states_at_the_fermi_level_per_eV_per_atom": 0.53, "mean_states_per_eV_per_atom_in_ranges_from_the_fermi_level": {"−1.5 to 0 eV": 0.44, "−0.3 to 0 eV": 0.51, "0 to 0.3 eV": 0.54, "0 to 1.5 eV": 0.43}, "shares_at_the_fermi_level_percent": {"In 5p": 26, "Ge 4p": 23, "Pd 4d": 21, "Sr 4d": 19, "In 5s": 2, "Ge 4s": 2, "the rest": 7}, "states_at_the_fermi_level_per_eV_per_atom_of_its_element": {"Sr 4d": 0.52, "Pd 4d": 0.28, "In 5s": 0.056, "In 5p": 0.68, "Ge 4s": 0.049, "Ge 4p": 0.61}}, "structure": {"origin_choice": 2, "cell": {"a": 4.447, "c": 10.773}, "sites": [["Sr", "2c", 0.25, 0.25, 0.2342], ["Pd", "2a", 0.75, 0.25, 0], ["Pd", "2c", 0.25, 0.25, 0.6547], ["In", "2b", 0.75, 0.25, 0.5], ["Ge", "2c", 0.25, 0.25, 0.8867]], "relaxed_in": "r²SCAN", "starting_structure": "a guess, made by putting other elements into another crystal's structure, and relaxing or resizing it with learned potentials"}, "ground_state": {"method": "r²SCAN", "program": "our DFT code", "energy_above_hull_meV_per_atom": 0, "magnetic_order": "none"}, "notes_on_the_results": {"notes": ["Within 1.5 eV of the Fermi level the density of states, per eV and atom and averaged over about 0.1 eV, is highest (0.58) at −0.75 eV. Within 1.5 eV of the Fermi level it is lowest (0.27) at −1.25 eV."]}, "run_times": {"this_property": ["Our DFT code, r²SCAN single point with density of states, 2 runs (10 atoms, 256 k-points, 1,350-point k-mesh for the density of states): 20 to 21 s each on 16 vCPUs (AMD EPYC).", "Of these, the runs added for the analysis of the shells (methods run: r²SCAN) used 5.6 vCPU-minutes.", "Of these, the runs added for the analysis of the Fermi level (methods run: r²SCAN) used 5.3 vCPU-minutes.", "A calculation may also rest on runs that weren't added for it."]}}